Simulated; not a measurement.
{"formula": "NaCmF4", "space_group": "P3", "property": "effective masses", "method": {"name": "r²SCAN without spin–orbit coupling or phonons, as the bare bands' conductivity masses, averaged over each edge's carriers at 300 K", "program": "The DFT code and BoltzTraP2 26.3.1"}, "notes": ["A carrier's mass is the harmonic mean over directions.", "The distance to the next band is the least at one k-point, among the states within 0.1 eV of the edge.", "A density-of-states mass is that of one band with both spins which would hold as many carriers.", "The moments are held in their order, which a real crystal may have lost at 300 K. Another order, even of nearly the same energy, can halve or double a heavy mass.", "Values are capped at 50 mₑ. A heavier mass is only rough, and the interpolation's noise can make it far too light.", "In reality an actinide's 5f bands are much changed by spin–orbit coupling and by correlation, which are left out, so the figures for any edge that is made of them are only a rough guide.", "Coordinates of k are in the reciprocal axes of the conventional cell.", "The remaining notes are on the crystal's structure and ground state.", "Nearly all the compounds of Cm from which the hull is built are copies of like elements' compounds, so a missing competing phase is likelier than usual.", "The gap of a halide in r²SCAN is typically 25 to 35% too narrow, by our tests.", "With spin–orbit coupling a gap in r²SCAN is usually too narrow, so it needn't be nearer the real one than the gap without.", "r²SCAN can choose the wrong magnetic order, or give one to a crystal that really has none."], "caution": "Some of these results are doubtful; see the notes after them.", "values": {"electron_mass_mₑ": "over 50", "electron_masses_by_direction_mₑ": {"in the ab plane": "over 50", "along c": "over 50"}, "electron_density_of_states_mass_mₑ": 15, "effective_density_of_conduction_states_at_300_K_per_cm3": 1.5e+21, "conduction_bottom_at": "A", "distance_to_the_next_conduction_band_of_its_spin_eV": 0.05, "distance_to_the_conduction_bottom_of_the_other_spin_eV": 0.09, "hole_mass_mₑ": "over 50", "hole_masses_by_direction_mₑ": {"in the ab plane": "over 50", "along c": "over 50"}, "hole_density_of_states_mass_mₑ": 35, "effective_density_of_valence_states_at_300_K_per_cm3": 5.3e+21, "valence_top_at": "near k = (0.14, 0.24, 0.44)", "distance_to_the_next_valence_band_of_its_spin_eV": 0.0, "distance_to_the_valence_top_of_the_other_spin_eV": 0.05}, "structure": {"cell": {"a": 6.07, "c": 7.401}, "sites": [["Na", "1a", 0, 0, 0], ["Na", "1a", 0, 0, 0.4962], ["Na", "1b", "1/3", "2/3", 0.1088], ["Cm", "1b", "1/3", "2/3", 0.6065], ["Cm", "1c", "2/3", "1/3", 0.3417], ["Cm", "1c", "2/3", "1/3", 0.856], ["F", "3d", 0.0748, 0.3753, 0.8388], ["F", "3d", 0.0763, 0.3793, 0.3696], ["F", "3d", 0.3951, 0.3079, 0.6002], ["F", "3d", 0.3947, 0.3045, 0.0997]], "relaxed_in": "r²SCAN", "starting_structure": "a guess, made by putting other elements into another crystal's structure, with its cell estimated from like compounds, by learned potentials and a fit to DFT's volumes"}, "ground_state": {"method": "r²SCAN", "program": "dft", "energy_above_hull_meV_per_atom": 0, "magnetic_order": "ferrimagnetic", "kind_of_order_is_decided_in_this_method": false}, "notes_on_the_results": {"notes": ["Electrons, whose edge lies at A: 95 mₑ in the ab plane and 150 along c, with a harmonic mean of 110. Their density-of-states mass, that of one band with both spins which would hold as many carriers as all their valleys do, is 15.2 mₑ. At the edge's own wavevector, the next band of its spin lies 0.10 eV higher. Among the states within 0.1 eV of the edge, that vertical distance falls to about 0.05 eV. The other spin's edge lies about 0.09 eV higher.", "Holes, whose edge lies at a point near k = (0.14, 0.24, 0.44): 120 mₑ in the ab plane and 130 along c, with a harmonic mean of 120. Their density-of-states mass, that of one band with both spins which would hold as many carriers as all their valleys do, is 35.3 mₑ. At the edge's own wavevector, the next band of its spin lies 0.04 eV lower. Among the states within 0.1 eV of the edge, that vertical distance falls to zero. The other spin's edge lies about 0.05 eV lower.", "HSE06 puts the conduction bottom at Γ, so the electrons' masses may differ from these.", "The remaining notes are on the crystal's structure and ground state.", "The magnetic order is undecided, since the lowest states are too close to rank with confidence."], "on_the_method": {"known_error": "We have no test on magnets or on bands as narrow as its electrons' and holes', whose masses depend strongly on the functional, and whose real carriers often hop as small polarons."}}, "run_times": {"this_property": ["r²SCAN single point with band energies, 5 runs (18 atoms, 144 k-points, spin-polarised): from 35 s (bands at 1 k-point) to 4.2 min (bands at 320 k-points) on 16 vCPUs, summing to 7.9 min.", "BoltzTraP2, band interpolation and Boltzmann transport (18 atoms, 42 bands, 52 irreducible k-points): 14 s on 4 vCPUs (AMD EPYC).", "Together these used 2.1 vCPU-hours."]}}